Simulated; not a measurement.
{"series": "Pairs of Y on a site of Zr with a defect on a site of Zr in monoclinic ZrO2, at the charge -1", "what_changes": "the partner", "about": "These values are gathered from the members' own records, and the series may have further members that aren't given here. A pair of members is compared in the methods that have both. The methods disagree on it if two put it in opposite orders, each by more than any stated margin, and it's otherwise too close to tell if one is within that margin. Signs are counted likewise. A percentage is null where the mean size is within the margin. Agreement between methods doesn't show that they're right.", "quantities": [{"quantity": "the relaxation volume with the Fermi level tied to the valence band's edge, in Å³", "methods_and_checks": ["Plane-wave PAW DFT, from supercells' stresses, with each method on its own lattice. Against measurements, and as a share of their mean size, HSE06 missed the volumes of 12 dopants in Si, Ge, GaAs and diamond by 20% on average, the pressure shifts of 16 levels in Si, Ge, GaAs and InP by 19%, and the traceless dipoles of 6 defects in Si and diamond by 26%, with every clear sign right. Most of those levels' shifts are largely the band's own. No other host was checked, and so no oxide or nitride."], "members": [{"member": "Ge on a site of Zr", "HSE06": 2.2, "DD-r²SCAN": 4.0, "r²SCAN": 4.1}, {"member": "Mg on a site of Zr", "HSE06": 4.8, "DD-r²SCAN": 7.9, "r²SCAN": 7.9}, {"member": "Nb on a site of Zr", "HSE06": 4.0, "DD-r²SCAN": 5.1, "r²SCAN": 4.8, "HSEsol": 5.4}, {"member": "Si on a site of Zr", "HSE06": 9.5, "DD-r²SCAN": 12.7, "r²SCAN": 12.5}, {"member": "Ta on a site of Zr", "HSE06": 3.7, "DD-r²SCAN": 4.9, "r²SCAN": 4.3, "HSEsol": 5.4}, {"member": "Ti on a site of Zr", "HSE06": 2.1, "DD-r²SCAN": 3.3, "r²SCAN": 2.9}], "agreement": {"margin": 0.7, "all methods": {"on_each_member's_sign": {"agree": 6, "disagree": 0}, "on_each_pair's_order": {"agree": 11, "disagree": 0, "too_close_to_tell": 4}}, "DD-r²SCAN against HSE06": {"on_each_member's_sign": {"agree": 6, "disagree": 0}, "on_each_pair's_order": {"agree": 13, "disagree": 0, "too_close_to_tell": 2}, "mean_difference": 1.93, "mean_absolute_difference_as_percent_of_the_mean_size": 44.1, "mean_absolute_difference_in_changes_between_members_as_percent_of_their_mean_size": 37.3}, "r²SCAN against HSE06": {"on_each_member's_sign": {"agree": 6, "disagree": 0}, "on_each_pair's_order": {"agree": 11, "disagree": 0, "too_close_to_tell": 4}, "mean_difference": 1.7, "mean_absolute_difference_as_percent_of_the_mean_size": 38.8, "mean_absolute_difference_in_changes_between_members_as_percent_of_their_mean_size": 44.8}, "HSEsol against HSE06": {"on_each_member's_sign": {"agree": 2, "disagree": 0}, "on_each_pair's_order": {"agree": 0, "disagree": 0, "too_close_to_tell": 1}, "mean_difference": 1.55, "mean_absolute_difference_as_percent_of_the_mean_size": 40.3, "mean_absolute_difference_in_changes_between_members_as_percent_of_their_mean_size": null}}}]}